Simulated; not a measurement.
{"formula": "CsPdP4O12", "space_group": "P2_1", "property": "magnetic ground state among collinear orders", "method": {"name": "r²SCAN", "program": "dft", "known_error": "On insulators without a U in our tests, it told rightly whether a magnet has a net moment or is an antiferromagnet in 124 of 135, missed measured ordered moments by 0.4 μB on average, and gave an order to 9 of 22 that really have none. Its competing phases and elements may have used any of our builds. Put on one zero, their energies agreed within 0.13 meV per atom in nine of ten, but about one magnetic run in fifty ended in another state."}, "notes": ["The moments are spins alone, and a site's is that within a sphere whose radius is about 0.4 of its atom's shortest bond.", "A label such as O4 counts that element's sites, in the structure's order."], "caution": "Some of these results are doubtful; see the notes after them.", "structure": {"cell": {"a": 5.257, "b": 13.599, "c": 7.509, "beta": 101.96}, "sites": [["Cs", "2a", 0.1003, 0.0022, 0.3334], ["Pd", "2a", 0.0036, 0.7352, 0.0134], ["P", "2a", 0.2908, 0.3205, 0.3606], ["P", "2a", 0.3705, 0.68, 0.4035], ["P", "2a", 0.4898, 0.0952, 0.9285], ["P", "2a", 0.4954, 0.8751, 0.9467], ["O", "2a", 0.1231, 0.7192, 0.284], ["O", "2a", 0.1354, 0.2363, 0.2566], ["O", "2a", 0.1636, 0.4119, 0.3954], ["O", "2a", 0.2302, 0.0973, 0.9772], ["O", "2a", 0.2397, 0.8732, 1.0016], ["O", "2a", 0.2884, 0.3187, 0.9306], ["O", "2a", 0.3015, 0.6576, 0.957], ["O", "2a", 0.352, 0.6227, 0.565], ["O", "2a", 0.3993, 0.4857, 0.0501], ["O", "2a", 0.4445, 0.275, 0.5472], ["O", "2a", 0.4691, 0.843, 0.7412], ["O", "2a", 0.4649, 0.1186, 0.7187]], "relaxed_in": "r²SCAN", "starting_structure": "a guess, made by putting other elements into another crystal's structure, and relaxing or resizing it with learned potentials"}, "values": {"magnetic_order": "ferromagnetic", "kind_of_order_is_decided_in_this_method": false, "net_moment_μB_per_formula_unit": 1.0, "magnetisation_T": 0.044, "site_moments_μB": {"Pd": 0.62, "O4": 0.09, "O5": 0.08}, "list_of_orders": [{"order": "spins opposed in none of the Pd–Pd pairs at 5.26 Å, none at 6.80 Å and all at 7.51 Å", "energy_meV_per_magnetic_atom": 0.0}, {"order": "parallel spins", "energy_meV_per_magnetic_atom": 0}, {"order": "spins opposed in all of the Pd–Pd pairs at 5.26 Å, none at 6.80 Å and all at 7.51 Å", "energy_meV_per_magnetic_atom": 0.2}, {"order": "spins opposed in all of the Pd–Pd pairs at 5.26 Å, none at 6.80 Å and none at 7.51 Å", "energy_meV_per_magnetic_atom": 0.2}]}, "ground_state": {"method": "r²SCAN", "program": "dft", "energy_above_hull_meV_per_atom": 0}, "notes_on_the_results": {"notes": ["By their coarse meshes of k-points, the list's energies can be several meV off.", "The lowest orders that were compared lie within 1 meV per magnetic atom of each other, so in this method the crystal would order only below about 10 K, if at all, unless other pairs of spins couple more strongly.", "The magnetic order is undecided, since the lowest states are too close to rank with confidence. One of them has opposed spins and no net moment, and the values are for another.", "This is the lowest state found from 13 collinear starts. The list's distances and energies, per Pd, are from rougher runs with fewer k-points, on the structure relaxed from parallel spins. With the full k-points, and relaxed only where that promised a gain, the best other state lies within 0.1 meV per Pd of it. The list leaves out further states, from +0.2 up.", "Without a U, the gap in r²SCAN of a compound with moments on an open d shell can be several times too narrow."]}}